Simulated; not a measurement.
{"material": "P6₃/mmc CuAlO₂(11-20) on P6₃mc AlN(11-20)", "family": "junctions of semiconductors and insulators", "design": {"substrate": "AlN", "film": "CuAlO2 P6_3/mmc", "fit": 1}, "method": "One abrupt interface between two stoichiometric slabs in vacuum, at 0 K, with the film strained to the substrate. Indices are on the axes of each space group's standard setting. Each crystal was relaxed beforehand in r²SCAN+rVV10 in VASP. The learned potential PET-MAD ranked its faces and endings, and with D3 chose the arrangement, and but for magnetic metals and some other magnets set the film's thinning and inner displacements and each slab's far face, which DFT holds as they are. r²SCAN+rVV10 in our DFT code (PAW, 480 eV, dipole correction) relaxed up to 6 Å on each side of the interface, and the same atoms of each slab alone, for up to three pairs of endings. The values are those of the pair with the highest work of separation less the cost of its two cuts, which is the potential's less what the bare slabs gain in DFT. Band edges are those of the unstrained bulk crystals in HSE06, plus any spin–orbit shift from r²SCAN in VASP, lined up by the atoms' potentials in each slab's middle, and followed to the interface along any field there.", "check_against_measurements": {"summary": "The valence offsets were compared with published measurements on 103 pairs, whatever face was measured, and the conduction offsets on 40, many of them derived from measured gaps. They were 0.91 and 0.93 eV off (root mean square). Half of the valence offsets were within 0.38 eV, but 19 missed by over 1 eV, and the worst by 3.9 eV. Sorted afterwards, those with a face that is said to be made neutral by a partly filled plane, or with a warning of a field, did no better than predicting no change, and those with a gap of over 6 eV were about 1.2 eV off. The work and the dipole are unchecked. About a fifth of the library was added after this comparison: most of its magnets, ordered alloys and semimetals, every crystal of over 24 atoms, and those with Pr, Nd or a noble gas.", "properties": {"valence offset": {"bar": "missed, with a mean error in a change of 0.92 eV, against a bar of 0.35 and 1.76 for predicting no change", "least_change_taken_as_resolved": "0.95 eV"}, "conduction offset": {"bar": "missed, with a mean error in a change of 0.70 eV, against a bar of 0.35 and 1.42 for predicting no change", "least_change_taken_as_resolved": "0.95 eV"}}}, "warnings": ["Nothing tests how far the two crystals would react in time, or whether this interface could be grown. Other faces, endings or oxygen contents can give very different values."], "substrate": {"formula": "AlN", "space_group": "P6_3mc", "lattice_lengths_A": [3.102, 3.102, 4.972], "face": "(11-20)", "cells_in_the_ending": 1, "outer_planes_before_relaxing": "Al₂N₂, Al₂N₂ at 1.6 Å", "on_the_relaxed_bare_face": "each element's outermost atom lies at a depth of 0.0 Å for N and 0.2 Å for Al", "hse06_gap_eV": 5.64, "r2scan_rvv10_gap_without_spin_orbit_coupling_eV": 4.88, "spin_orbit_coupling_included": false, "bare_ionisation_energy_eV": 6.85, "bare_electron_affinity_eV": 1.2}, "film": {"formula": "CuAlO2", "space_group": "P6_3/mmc", "lattice_lengths_A": [2.834, 2.834, 11.297], "face": "(11-20)", "cells_in_the_ending": 1, "outer_planes_before_relaxing": "Cu₂Al₂O₄, Cu₂Al₂O₄ at 1.4 Å, Cu₂Al₂O₄ at 2.8 Å", "on_the_relaxed_bare_face": "each element's outermost atom lies at a depth of 0.0 Å for O, 0.0 Å for Cu and 0.3 Å for Al", "note": "The lattice lengths are the unstrained crystal's, and the bare levels the strained film's.", "hse06_gap_eV": 3.5, "r2scan_rvv10_gap_without_spin_orbit_coupling_eV": 2.26, "spin_orbit_coupling_included": true, "bare_ionisation_energy_eV": 5.8, "bare_electron_affinity_eV": 2.3}, "fit": "1 cell of CuAlO₂(11-20) on 2 of AlN(11-20), with [1-100] along [0001], in 53.4 Å² and 200 atoms; the film is strained by +1.3% and −4.9% in the plane and +1.3% along its normal", "values": {"valence_offset_eV": 1.0, "conduction_offset_eV": -1.14, "work_of_separation_J_per_m2": 2.1, "shortest_distance_across_A": 1.88, "interface_dipole_eV": -0.04, "alignment": "straddling (type I), with the lower conduction edge in CuAlO₂ and the higher valence edge in CuAlO₂"}, "standard_errors": {}, "definitions": {"valence_offset_eV": "The film's valence edge less the substrate's.", "conduction_offset_eV": "The film's conduction edge less the substrate's.", "work_of_separation_J_per_m2": "The energy to part the interface into two relaxed slabs, with the film still strained.", "shortest_distance_across_A": "The shortest distance between an atom of the substrate and one of the film.", "interface_dipole_eV": "How far joining raises the film's levels against the substrate's, from where a common vacuum level puts them."}, "search": ["the learned potential PET-MAD, with D3's dispersion, relaxed 32 placings, and has a work of separation of 2.21 J/m² for this one", "AlN ends, before relaxing and in one cell of its face, in Al₂N₂, Al₂N₂ at 1.6 Å", "CuAlO₂ ends, before relaxing and in one cell of its face, in Cu₂Al₂O₄, Cu₂Al₂O₄ at 1.4 Å, Cu₂Al₂O₄ at 2.8 Å"], "other_endings": [], "bonding": "shortest distance across 1.88 Å (O–Al, the film's atom first); contacts within 1.17 times their covalent radii and 0.7 Å of both atoms' shortest: O–Al 5.6 per nm² at 1.88–2.12 Å, Al–N 3.7 per nm² at 1.89–1.90 Å, Cu–N 3.7 per nm² at 2.17–2.19 Å, Cu–Al 1.9 per nm² at 2.50 Å", "structure": {"cell_A": [[4.972, 0.0, 0.0], [0.0, 10.744, 0.0], [0.0, 0.0, 50.4]], "symbols": "Al Al N N Al Al N N Al Al N N Al Al N N Al Al N N Al Al N N Al Al N N Al Al N N Al Al N N Al Al N N Al Al N N Al Al N N Al Al N N Al Al N N Al Al N N Al Al N N Al Al N N Al Al N N Al Al N N Al Al N N Al Al N N Al Al N N Al Al N N Al Al N N Cu Cu Al Al O O O O Cu Cu Al Al O O O O Cu Cu Al Al O O O O Cu Cu Al Al O O O O Cu Cu Al Al O O O O Cu Cu Al Al O O O O Cu Cu Al Al O O O O Cu Cu Al Al O O O O Cu Cu Al Al O O O O Cu Cu Al Al O O O O Cu Cu Al Al O O O O Cu Cu Al Al O O O O Cu Cu Al Al O O O O", "substrate_atoms": 96, "positions_from_the_learned_potential_A": [[4.87, 0.73, 7.29], [2.38, 4.64, 7.29], [3.11, 0.9, 7.12], [0.62, 4.48, 7.12], [0.0, 3.57, 8.6], [2.49, 1.8, 8.6], [3.08, 3.58, 8.64], [0.59, 1.79, 8.64], [4.96, 0.89, 10.22], [2.48, 4.48, 10.22], [3.06, 0.91, 10.2], [0.58, 4.47, 10.2], [4.96, 3.58, 11.75], [2.48, 1.79, 11.75], [3.07, 3.58, 11.75], [0.58, 1.79, 11.75], [4.96, 0.9, 13.3], [2.48, 4.48, 13.3], [3.07, 0.9, 13.3], [0.58, 4.48, 13.3], [4.96, 3.58, 14.85], [2.48, 1.79, 14.85], [3.07, 3.58, 14.85], [0.58, 1.79, 14.85], [4.96, 0.9, 16.4], [2.48, 4.48, 16.4], [3.07, 0.9, 16.4], [0.58, 4.48, 16.4], [4.96, 3.58, 17.95], [2.48, 1.79, 17.95], [3.07, 3.58, 17.95], [0.58, 1.79, 17.95], [4.96, 0.89, 19.48], [2.48, 4.48, 19.49], [3.06, 0.89, 19.49], [0.58, 4.48, 19.51], [4.95, 3.58, 21.06], [2.45, 1.8, 20.99], [3.05, 3.58, 21.07], [0.56, 1.79, 21.03], [4.91, 0.88, 22.58], [2.46, 4.51, 22.6], [3.03, 0.9, 22.57], [0.58, 4.51, 22.62], [4.9, 3.61, 24.12], [2.28, 1.94, 23.86], [3.01, 3.57, 24.15], [0.48, 1.87, 24.0], [4.87, 6.11, 7.29], [2.38, 10.01, 7.29], [3.11, 6.27, 7.12], [0.62, 9.85, 7.12], [0.0, 8.94, 8.6], [2.49, 7.18, 8.6], [3.08, 8.95, 8.64], [0.59, 7.16, 8.64], [4.96, 6.26, 10.22], [2.48, 9.85, 10.22], [3.06, 6.28, 10.2], [0.58, 9.84, 10.2], [4.96, 8.95, 11.75], [2.48, 7.17, 11.75], [3.07, 8.95, 11.75], [0.58, 7.16, 11.75], [4.96, 6.27, 13.3], [2.48, 9.85, 13.3], [3.07, 6.27, 13.3], [0.58, 9.85, 13.3], [4.96, 8.95, 14.85], [2.48, 7.16, 14.85], [3.07, 8.95, 14.85], [0.58, 7.16, 14.85], [4.96, 6.27, 16.4], [2.48, 9.85, 16.4], [3.07, 6.27, 16.4], [0.58, 9.85, 16.4], [4.96, 8.95, 17.95], [2.48, 7.16, 17.95], [3.07, 8.95, 17.95], [0.58, 7.16, 17.95], [4.97, 6.27, 19.49], [2.47, 9.84, 19.5], [3.08, 6.26, 19.49], [0.58, 9.84, 19.52], [4.97, 8.96, 21.09], [2.49, 7.18, 20.99], [3.07, 8.96, 21.08], [0.6, 7.17, 21.03], [0.04, 6.3, 22.59], [2.45, 9.88, 22.62], [3.13, 6.26, 22.56], [0.57, 9.85, 22.68], [0.06, 8.93, 24.31], [2.46, 7.31, 23.85], [3.13, 8.99, 24.15], [0.7, 7.2, 24.08], [1.44, 1.33, 43.25], [4.36, 6.7, 43.25], [2.9, 4.02, 42.98], [2.9, 9.39, 42.98], [1.42, 3.14, 43.27], [4.38, 4.89, 43.28], [4.38, 8.52, 43.27], [1.42, 10.26, 43.28], [3.75, 1.33, 41.67], [2.04, 6.71, 41.67], [0.41, 4.02, 41.89], [0.41, 9.39, 41.89], [3.77, 3.1, 41.7], [2.02, 4.94, 41.71], [2.02, 8.47, 41.71], [3.77, 10.31, 41.71], [1.25, 1.33, 40.31], [4.55, 6.71, 40.31], [2.9, 4.02, 40.27], [2.9, 9.39, 40.27], [1.25, 3.12, 40.33], [4.55, 4.92, 40.33], [4.55, 8.49, 40.33], [1.25, 10.29, 40.33], [3.73, 1.34, 38.86], [2.07, 6.71, 38.86], [0.41, 4.02, 38.9], [0.41, 9.4, 38.9], [3.73, 3.12, 38.86], [2.07, 4.92, 38.86], [2.06, 8.49, 38.86], [3.73, 10.3, 38.86], [1.24, 1.34, 37.43], [4.55, 6.71, 37.43], [2.9, 4.02, 37.44], [2.9, 9.39, 37.44], [1.24, 3.12, 37.44], [4.55, 4.93, 37.44], [4.55, 8.49, 37.44], [1.24, 10.3, 37.44], [3.73, 1.34, 36.0], [2.07, 6.71, 36.0], [0.41, 4.02, 36.0], [0.41, 9.39, 36.0], [3.72, 3.12, 36.0], [2.07, 4.93, 36.0], [2.07, 8.49, 36.0], [3.73, 10.3, 36.0], [1.24, 1.34, 34.56], [4.55, 6.71, 34.56], [2.9, 4.02, 34.57], [2.9, 9.39, 34.57], [1.24, 3.12, 34.57], [4.55, 4.93, 34.56], [4.55, 8.49, 34.57], [1.24, 10.3, 34.57], [3.73, 1.34, 33.13], [2.07, 6.71, 33.13], [0.41, 4.02, 33.13], [0.41, 9.39, 33.13], [3.72, 3.12, 33.13], [2.07, 4.93, 33.13], [2.07, 8.49, 33.13], [3.73, 10.3, 33.13], [1.24, 1.34, 31.69], [4.55, 6.71, 31.69], [2.9, 4.02, 31.69], [2.9, 9.39, 31.7], [1.24, 3.12, 31.69], [4.55, 4.93, 31.69], [4.55, 8.49, 31.7], [1.24, 10.3, 31.7], [3.73, 1.32, 30.27], [2.07, 6.69, 30.27], [0.45, 4.01, 30.25], [0.37, 9.38, 30.25], [3.77, 3.1, 30.29], [2.12, 4.91, 30.24], [2.02, 8.48, 30.28], [3.68, 10.28, 30.23], [1.24, 1.27, 28.82], [4.55, 6.64, 28.82], [2.98, 3.96, 28.83], [2.81, 9.33, 28.82], [1.33, 3.06, 28.91], [4.64, 4.86, 28.76], [4.46, 8.44, 28.88], [1.16, 10.23, 28.75], [3.74, 1.21, 27.41], [2.09, 6.58, 27.37], [0.55, 3.81, 27.35], [0.27, 9.2, 27.34], [3.88, 2.98, 27.46], [2.18, 4.81, 27.31], [1.93, 8.36, 27.43], [3.6, 10.18, 27.29], [1.02, 1.0, 25.82], [4.68, 6.39, 25.77], [2.98, 3.76, 26.02], [2.76, 9.16, 25.99], [1.55, 2.71, 26.31], [4.74, 4.52, 25.76], [4.29, 8.15, 26.2], [1.03, 9.87, 25.71]], "relaxed_positions_A": [[4.87, 0.73, 7.29], [2.38, 4.64, 7.29], [3.11, 0.9, 7.12], [0.62, 4.48, 7.12], [0.0, 3.57, 8.6], [2.49, 1.8, 8.6], [3.08, 3.58, 8.64], [0.59, 1.79, 8.64], [4.96, 0.89, 10.22], [2.48, 4.48, 10.22], [3.06, 0.91, 10.2], [0.58, 4.47, 10.2], [4.96, 3.58, 11.75], [2.48, 1.79, 11.75], [3.07, 3.58, 11.75], [0.58, 1.79, 11.75], [4.96, 0.9, 13.3], [2.48, 4.48, 13.3], [3.07, 0.9, 13.3], [0.58, 4.48, 13.3], [4.96, 3.58, 14.85], [2.48, 1.79, 14.85], [3.07, 3.58, 14.85], [0.58, 1.79, 14.85], [4.96, 0.9, 16.4], [2.48, 4.48, 16.4], [3.07, 0.9, 16.4], [0.58, 4.48, 16.4], [4.96, 3.58, 17.95], [2.48, 1.79, 17.95], [3.07, 3.58, 17.95], [0.58, 1.79, 17.95], [4.96, 0.89, 19.49], [2.48, 4.48, 19.51], [3.06, 0.89, 19.49], [0.58, 4.48, 19.51], [4.96, 3.58, 21.07], [2.45, 1.79, 21.02], [3.06, 3.58, 21.07], [0.56, 1.79, 21.03], [4.92, 0.88, 22.6], [2.48, 4.5, 22.62], [3.03, 0.9, 22.58], [0.59, 4.51, 22.62], [4.92, 3.61, 24.15], [2.3, 1.92, 23.93], [3.03, 3.58, 24.16], [0.49, 1.88, 24.01], [4.87, 6.11, 7.29], [2.38, 10.01, 7.29], [3.11, 6.27, 7.12], [0.62, 9.85, 7.12], [0.0, 8.94, 8.6], [2.49, 7.18, 8.6], [3.08, 8.95, 8.64], [0.59, 7.16, 8.64], [4.96, 6.26, 10.22], [2.48, 9.85, 10.22], [3.06, 6.28, 10.2], [0.58, 9.84, 10.2], [4.96, 8.95, 11.75], [2.48, 7.17, 11.75], [3.07, 8.95, 11.75], [0.58, 7.16, 11.75], [4.96, 6.27, 13.3], [2.48, 9.85, 13.3], [3.07, 6.27, 13.3], [0.58, 9.85, 13.3], [4.96, 8.95, 14.85], [2.48, 7.16, 14.85], [3.07, 8.95, 14.85], [0.58, 7.16, 14.85], [4.96, 6.27, 16.4], [2.48, 9.85, 16.4], [3.07, 6.27, 16.4], [0.58, 9.85, 16.4], [4.96, 8.95, 17.95], [2.48, 7.16, 17.95], [3.07, 8.95, 17.95], [0.58, 7.16, 17.95], [4.97, 6.27, 19.5], [2.47, 9.84, 19.51], [3.08, 6.27, 19.49], [0.58, 9.84, 19.52], [4.97, 8.96, 21.11], [2.49, 7.18, 21.02], [3.07, 8.97, 21.08], [0.6, 7.17, 21.03], [0.06, 6.3, 22.61], [2.45, 9.87, 22.64], [3.14, 6.26, 22.57], [0.57, 9.85, 22.68], [0.08, 8.92, 24.35], [2.51, 7.27, 23.95], [3.14, 9.0, 24.16], [0.73, 7.2, 24.07], [1.45, 1.32, 43.28], [4.37, 6.7, 43.28], [2.91, 4.01, 43.01], [2.91, 9.38, 43.01], [1.43, 3.14, 43.3], [4.39, 4.88, 43.3], [4.39, 8.51, 43.3], [1.43, 10.25, 43.31], [3.76, 1.33, 41.7], [2.05, 6.7, 41.7], [0.42, 4.01, 41.92], [0.42, 9.38, 41.92], [3.78, 3.09, 41.73], [2.04, 4.93, 41.74], [2.04, 8.47, 41.73], [3.79, 10.3, 41.74], [1.26, 1.33, 40.34], [4.56, 6.7, 40.34], [2.91, 4.02, 40.29], [2.91, 9.39, 40.3], [1.26, 3.11, 40.36], [4.56, 4.91, 40.36], [4.56, 8.49, 40.36], [1.26, 10.29, 40.36], [3.75, 1.33, 38.88], [2.08, 6.7, 38.88], [0.42, 4.02, 38.93], [0.42, 9.39, 38.93], [3.74, 3.11, 38.89], [2.08, 4.92, 38.89], [2.08, 8.49, 38.89], [3.74, 10.29, 38.89], [1.25, 1.33, 37.46], [4.57, 6.7, 37.46], [2.91, 4.02, 37.46], [2.91, 9.39, 37.46], [1.25, 3.11, 37.46], [4.57, 4.92, 37.46], [4.57, 8.48, 37.47], [1.25, 10.29, 37.46], [3.74, 1.33, 36.03], [2.08, 6.7, 36.03], [0.42, 4.02, 36.03], [0.42, 9.39, 36.03], [3.74, 3.11, 36.03], [2.08, 4.92, 36.03], [2.08, 8.48, 36.03], [3.74, 10.29, 36.03], [1.25, 1.33, 34.59], [4.57, 6.7, 34.59], [2.91, 4.02, 34.59], [2.91, 9.39, 34.59], [1.25, 3.11, 34.59], [4.57, 4.92, 34.59], [4.57, 8.48, 34.59], [1.25, 10.29, 34.59], [3.74, 1.33, 33.16], [2.08, 6.7, 33.16], [0.42, 4.02, 33.16], [0.42, 9.39, 33.16], [3.74, 3.11, 33.16], [2.08, 4.92, 33.16], [2.08, 8.48, 33.16], [3.74, 10.29, 33.16], [1.25, 1.33, 31.72], [4.57, 6.7, 31.72], [2.91, 4.02, 31.72], [2.91, 9.39, 31.72], [1.25, 3.11, 31.72], [4.57, 4.92, 31.72], [4.57, 8.48, 31.72], [1.25, 10.29, 31.72], [3.74, 1.31, 30.29], [2.08, 6.69, 30.29], [0.46, 4.0, 30.28], [0.39, 9.37, 30.28], [3.78, 3.1, 30.31], [2.12, 4.91, 30.26], [2.04, 8.47, 30.3], [3.7, 10.27, 30.26], [1.25, 1.26, 28.84], [4.56, 6.64, 28.85], [2.99, 3.95, 28.86], [2.83, 9.33, 28.85], [1.34, 3.06, 28.92], [4.65, 4.85, 28.78], [4.48, 8.43, 28.9], [1.17, 10.22, 28.78], [3.73, 1.21, 27.43], [2.12, 6.59, 27.39], [0.56, 3.81, 27.38], [0.29, 9.2, 27.38], [3.88, 2.99, 27.48], [2.18, 4.81, 27.34], [1.96, 8.36, 27.45], [3.63, 10.19, 27.32], [1.07, 1.01, 25.9], [4.62, 6.4, 25.8], [2.99, 3.78, 26.05], [2.78, 9.19, 26.01], [1.56, 2.74, 26.31], [4.75, 4.53, 25.78], [4.32, 8.18, 26.2], [1.04, 9.88, 25.73]], "largest_force_eV_per_A": 0.013}, "run_times": ["structure search with the learned potential PET-MAD and D3 (200 atoms): 429 s on 16 vCPUs (Intel Xeon).", "r²SCAN+rVV10 potentials and edges of a bulk crystal in our DFT code, 2 runs (4 to 8 atoms): 4 to 6 s each on 16 vCPUs (AMD EPYC, Intel Xeon).", "HSE06 band edges of a bulk crystal in our DFT code, 2 runs (4 to 8 atoms): 8 to 10 s each on 16 vCPUs (Intel Xeon).", "r²SCAN+rVV10 relaxation of a slab in our DFT code, 3 runs (96 to 200 atoms): 46 to 1,565 s each on 16 vCPUs (AMD EPYC, Intel Xeon).", "r²SCAN+rVV10 single point of a slab in our DFT code, 3 runs (96 to 200 atoms): 36 to 230 s each on 16 vCPUs (AMD EPYC, Intel Xeon)."]}